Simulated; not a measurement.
{"property": "nucleation of a metal on a surface: a small cluster, flat against heaped", "metal": "Mo", "atoms": 4, "substrate": "Ti(0001)", "series": ["Mo clusters on Ti(0001), by the number of atoms", "Clusters of 4 atoms on Ti(0001), by the metal", "Clusters of 4 Mo atoms, by the substrate"], "slab": "The slab was cut from the bulk crystal, and its lowest 32 atoms are held. Its cell has 64 atoms.", "method": "Plane-wave PAW DFT, with a dipole correction, a 3×3 k-mesh and 0.15 eV of Gaussian smearing, from which the energies are extrapolated to none. PBEsol (cutoff 420 eV) chose the structures. r²SCAN+rVV10 (450 eV) and RPBE (420 eV) relaxed those again wherever they give a value, with no wider search. Each of these has its own lattice constant, with r²SCAN+rVV10's c/a. In the DFT code each final energy had a search for lower electronic states with collinear spins, which doesn't try every magnetic order. There is no spin–orbit, zero-point or thermal term, and no vibrations were calculated. The free atom is in each method's lowest state, which needn't be the real atom's.", "search": "The learned potentials PET-MAD-S v1.6.0 and PET-OMat-S v1.0.0 (with D3) relaxed 216 random, grown and altered starts, and any that split or came within 4.3 Å of its periodic image was dropped. PBEsol at 420 eV on a 2×2 k-mesh shifted off Γ began to relax 12 of their low structures, and went on with 5, of which 3 had the full settings. A potential also chose some of the relaxations' steps, but every structure here ends on DFT's own forces (at most 0.06 eV/Å, or 0.08 in the other relaxed methods).", "definitions": "A cluster is heaped if an atom sits on top of others, or stands over 1.2 Å above one and clearly further from the slab, so an upright one counts. Any other is called flat, and can be tilted, puckered or even three-dimensional. Either may be a saddle. One under which a bond of the slab has parted counts apart, as reacted. Reactions, alloying and defects weren't searched for. But for their difference, the energies are of the lower of flat and heaped, and a positive binding is a gain.", "known_errors": "This method missed our own marks against measurements. In r²SCAN+rVV10, dimers' binding on metals had a median error of 47% (0.09 eV; always guessing the measured median gives 34%), too strong in 6 of 14, with the right sign in 10 of 11 changes over 0.1 eV. Lone atoms' binding, nearly all on metals, had a median error of 26% (0.53 eV; always guessing the measured median gives 15%), too strong in 21 of 26, with the right sign in 48 of 62 changes over 0.1 eV. Whether the flat cluster of six is the lower gave the observed wetting in 50 of 59 pairs, and wrongly said 'wets' in 9 and 'does not wet' in 0, while guessing that metals alone are wetted gets 50. No nitride, silica or passivated face was among these. A search of twice the effort from another seed, on 25 random pairs of this sort, ended over 0.1 eV lower for 8 of 129 structures and as much higher for 1 (by at most 1.2 eV, or 11% of that one's binding against free atoms). It found 6 forms that the first hadn't, and missed 3. With a denser mesh (and a metal one layer thicker) or a wider sheet, the binding per atom of 12 clusters of four against free atoms moved by at most 0.09 eV (2%). Heaped less flat moved by at most 0.11 eV (10% of its mean size), but for one case whose new search missed the lowest heap, by 2.0 eV.", "doubts": ["Some of these results are doubtful; see the notes after them."], "energies_eV": {"heaped less flat, for the whole cluster (positive if flat is lower)": {"PBEsol": 1.38, "r²SCAN+rVV10": 1.48, "RPBE": 1.31}, "binding per atom, against lone adatoms": {"PBEsol": 0.58, "r²SCAN+rVV10": 0.76, "RPBE": 0.63}, "binding of the last atom, against a lone adatom": {"PBEsol": 0.93, "r²SCAN+rVV10": 1.15, "RPBE": 0.99}, "energy per atom over the bulk metal": {"PBEsol": 0.94, "r²SCAN+rVV10": 1.17, "RPBE": 0.83}, "binding per atom, against free atoms": {"PBEsol": 6.18, "r²SCAN+rVV10": 4.81, "RPBE": 4.82}, "binding against two clusters, of 2 and 2 atoms": {"PBEsol": 1.17, "r²SCAN+rVV10": 1.28, "RPBE": 0.98}}, "agreement_on_the_sign": {"heaped less flat, for the whole cluster (positive if flat is lower)": "all 3 methods agree", "binding per atom, against lone adatoms": "all 3 methods agree"}, "reacted_over_the_lowest_intact_in_PBEsol_eV": -0.26, "structures_in_PBEsol": {"surface_cell_ang": [[11.6, 0.0], [5.8, 10.05]], "flat": {"shape": "planar", "raised_atoms": 0, "distances_between_neighbours_ang": [2.47, 2.47, 2.48, 2.48, 2.97], "each_atom's_nearest_in_the_slab_ang": ["Ti 2.44, Ti 2.44", "Ti 2.54, Ti 2.54", "Ti 2.54, Ti 2.55", "Ti 2.44, Ti 2.44"], "heights_over_the_clean_slab's_highest_atom_but_H_ang": [2.04, 1.91, 1.91, 1.98], "largest_move_of_a_slab_atom_but_H_ang": 0.22, "atoms'_Hirshfeld_moments_muB": [0.0, 0.0, 0.0, 0.0], "moment_of_the_cell_muB": 12.1, "work_function_eV": 4.1, "binding_within_the_cluster_lifted_off_and_frozen_eV": 10.36, "binding_of_that_frozen_cluster_to_the_slab_eV": 14.36, "distance_to_its_periodic_image_ang": 8.4, "atoms_from_its_middle_ang": ["Mo 0.00 1.98 0.08", "Mo 1.48 0.00 -0.05", "Mo -1.48 0.00 -0.05", "Mo 0.00 -1.98 0.02"], "nearest_slab_atoms_ang": ["Ti -1.46 2.42 -1.83", "Ti 1.46 2.42 -1.83", "Ti -1.46 -2.33 -1.91", "Ti 1.46 -2.33 -1.91", "Ti -3.01 0.05 -2.08", "Ti 3.01 0.05 -2.08", "Ti 0.00 0.09 -2.11"]}, "heaped": {"shape": "three-dimensional", "raised_atoms": 1, "distances_between_neighbours_ang": [2.3, 2.3, 2.3, 2.86, 2.86, 2.86], "each_atom's_nearest_in_the_slab_ang": ["Ti 2.55, Ti 2.58, Ti 2.58", "Ti 2.55, Ti 2.57, Ti 2.58", "Ti 3.94", "Ti 2.55, Ti 2.58, Ti 2.58"], "heights_over_the_clean_slab's_highest_atom_but_H_ang": [1.81, 1.81, 3.41, 1.81], "largest_move_of_a_slab_atom_but_H_ang": 0.21, "atoms'_Hirshfeld_moments_muB": [0.0, 0.0, 0.0, 0.0], "moment_of_the_cell_muB": 8.5, "work_function_eV": 3.95, "binding_within_the_cluster_lifted_off_and_frozen_eV": 9.84, "binding_of_that_frozen_cluster_to_the_slab_eV": 13.5, "distance_to_its_periodic_image_ang": 8.7, "atoms_from_its_middle_ang": ["Mo -1.43 0.83 -0.40", "Mo 1.43 0.82 -0.40", "Mo 0.00 0.00 1.20", "Mo 0.00 -1.65 -0.40"], "nearest_slab_atoms_ang": ["Ti -2.93 1.69 -2.27", "Ti 0.01 -3.39 -2.27", "Ti 2.94 1.69 -2.27", "Ti 0.00 1.71 -2.36", "Ti -1.47 -0.86 -2.35", "Ti 1.48 -0.86 -2.35"]}, "reacted": {"shape": "three-dimensional", "distances_between_neighbours_ang": [2.3, 2.34, 2.48, 2.87, 2.92, 2.96], "each_atom's_nearest_in_the_slab_ang": ["Ti 2.62, Ti 2.68, Ti 2.78, Ti 2.79, Ti 2.81, Ti 2.88", "Ti 2.50, Ti 2.53", "Ti 2.46, Ti 2.54, Ti 2.81", "Ti 2.70, Ti 2.71, Ti 2.86"], "heights_over_the_clean_slab's_highest_atom_but_H_ang": [-0.11, 2.04, 2.17, 1.91], "slab_bonds_parted": {"Ti–Ti": 6}, "largest_move_of_a_slab_atom_but_H_ang": 2.75, "atoms'_Hirshfeld_moments_muB": [0.0, 0.0, 0.0, 0.0], "moment_of_the_cell_muB": 11.6, "work_function_eV": 3.91, "distance_to_its_periodic_image_ang": 8.9, "atoms_from_its_middle_ang": ["Mo 0.09 -0.60 -1.61", "Mo 0.24 1.43 0.54", "Mo -1.56 -0.01 0.67", "Mo 1.24 -0.83 0.41"], "nearest_slab_atoms_ang": ["Ti -0.97 -2.39 0.38", "Ti 1.76 1.63 -1.43", "Ti -1.23 1.74 -1.50", "Ti -2.67 -0.85 -1.45", "Ti -1.22 -0.02 -3.81", "Ti 3.10 -0.82 -1.57", "Ti 1.75 0.01 -3.80", "Ti 1.53 -3.07 -1.35", "Ti 0.42 -2.44 -3.80", "Ti -1.20 -3.33 -1.86", "Ti 0.34 4.10 -1.45"]}}, "lone_adatom": {"binding_against_the_free_atom_eV": {"PBEsol": 5.6, "r²SCAN+rVV10": 4.05, "RPBE": 4.19}, "in_PBEsol": {"each_atom's_nearest_in_the_slab_ang": ["Ti 2.35, Ti 2.35, Ti 2.37"], "heights_over_the_clean_slab's_highest_atom_but_H_ang": [1.51], "largest_move_of_a_slab_atom_but_H_ang": 0.22, "atoms'_Hirshfeld_moments_muB": [0.0], "moment_of_the_cell_muB": 12.4, "work_function_eV": 4.33}}, "free_atom's_unpaired_electrons": {"PBEsol": 6.0, "r²SCAN+rVV10": 6.0, "RPBE": 6.0}, "bulk_metal_cohesive_energy_eV": {"PBEsol": 7.12, "r²SCAN+rVV10": 5.99, "RPBE": 5.65}, "clean_slab_in_PBEsol": {"work_function_eV": 4.47}, "other_runs": "Those of the lone adatom, the clean slab and the other references are in this pair's record of two atoms, and each smaller cluster's in its own.", "notes_on_the_results": {"doubts": ["Under the lone adatom, the slab's own moment changed by -5 μB in PBEsol.", "Under the heaped cluster, the slab's own moment changed by -9 μB in PBEsol.", "With 3 and 4 Mo a reacted structure lies lower in PBEsol, so the intact ones that the energies use are only metastable.", "The program questioned the state or energy of the lone adatom in PBEsol (unconfirmed_state), the flat cluster of 3 in PBEsol (unconfirmed_state), the flat cluster in PBEsol (unconfirmed_state), the heaped cluster in PBEsol (unconfirmed_state) and the clean slab in PBEsol (unconfirmed_state).", "The clean slab is magnetic in PBEsol, r²SCAN+rVV10 and RPBE, which may be an artefact, and the energies there include whatever of that magnetism the metal quenches."]}, "run_times": ["search for a cluster's structures on the learned potential PET-MAD-S v1.6.0 (68 atoms): 378 s on 8 vCPUs (AMD EPYC).", "search for a cluster's structures on the learned potential PET-OMat-S v1.0.0 (68 atoms): 439 s on 8 vCPUs (AMD EPYC).", "PBEsol points of a first look at a cluster (first steps chosen on PET-MAD-S v1.6.0, corrected to them), in the DFT code, 8 runs (68 atoms): 368 to 1,333 s each on 8 vCPUs (AMD EPYC, Intel Xeon).", "PBEsol points of a first look at a cluster (first steps chosen on PET-OMat-S v1.0.0, corrected to them), in the DFT code, 4 runs (68 atoms): 379 to 435 s each on 8 vCPUs (AMD EPYC).", "PBEsol points that relax a cluster (first steps chosen on PET-OMat-S v1.0.0, corrected to them), in the DFT code (68 atoms): 294 s on 8 vCPUs (Intel Xeon).", "PBEsol points that relax a cluster (first steps chosen on PET-MAD-S v1.6.0, corrected to them), in the DFT code, 3 runs (68 atoms): 271 to 697 s each on 8 vCPUs (AMD EPYC, Intel Xeon).", "PBEsol points that relax a cluster, with the search for lower states (first steps chosen on PET-OMat-S v1.0.0, corrected to them), in the DFT code, 2 runs (68 atoms): 1,397 to 1,470 s each on 16 vCPUs (AMD EPYC).", "PBEsol points that relax a cluster, with the search for lower states (first steps chosen on PET-MAD-S v1.6.0, corrected to them), in the DFT code (68 atoms): 4,163 s on 16 vCPUs (Intel Xeon).", "r²SCAN+rVV10 points that relax a cluster, with the search for lower states (first steps chosen on PET-OMat-S v1.0.0, corrected to them), in the DFT code (68 atoms): 1,691 s on 16 vCPUs (AMD EPYC).", "RPBE points that relax a cluster, with the search for lower states (first steps chosen on PET-OMat-S v1.0.0, corrected to them), in the DFT code (68 atoms): 420 s on 16 vCPUs (AMD EPYC).", "PBEsol single points of a cluster lifted off its slab, with the search for lower states, in the DFT code, 2 runs (4 atoms): 84 to 86 s each on 8 vCPUs (Intel Xeon).", "r²SCAN+rVV10 points that relax a cluster, with the search for lower states (first steps chosen on PET-MAD-S v1.6.0, corrected to them), in the DFT code (68 atoms): 1,061 s on 16 vCPUs (Intel Xeon).", "RPBE points that relax a cluster, with the search for lower states (first steps chosen on PET-MAD-S v1.6.0, corrected to them), in the DFT code (68 atoms): 593 s on 16 vCPUs (AMD EPYC)."]}